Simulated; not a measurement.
{"formula": "RaSnTeO6", "space_group": "P312", "property": "Bader charges", "method": {"name": "r²SCAN, with Bader's analysis of the density", "program": "our DFT code", "known_error": "In our tests on over 100 crystals, our DFT code's and VASP's mean charges of an element differed by 0.01 e in the median, and by about 0.3 e at most, in perchlorates, where our DFT code's match a calculation with all the electrons."}, "notes": ["A Bader charge is not an oxidation state: in a salt it's usually smaller, and in an alloy it also counts how the atoms share the space.", "Our own script averages the atoms' charges, and gives any maximum of the density on a bond between two like atoms of a non-metal or metalloid to those atoms.", "The values leave out spin–orbit coupling.", "The remaining notes are on the crystal's structure and ground state.", "Nearly all the compounds of Ra from which the hull is built are copies of like elements' compounds, so a missing competing phase is likelier than usual.", "The gap in r²SCAN is typically 20 to 30% too narrow, by our tests."], "structure": {"cell": {"a": 5.367, "c": 5.964}, "sites": [["Ra", "1a", 0, 0, 0], ["Sn", "1d", "1/3", "2/3", 0.5], ["Te", "1f", "2/3", "1/3", 0.5], ["O", "6l", 0.3955, 0.0183, 0.6876]], "relaxed_in": "r²SCAN", "starting_structure": "a guess, made by putting other elements into another crystal's structure, with its cell estimated from like compounds, by learned potentials and a fit to DFT's volumes"}, "values": {"mean_charges_e": {"Ra": 1.75, "Sn": 2.56, "Te": 3.39, "O": -1.28}, "mean_basin_volumes_Å3": {"Ra": 30.4, "Sn": 10.2, "Te": 8.7, "O": 16.3}}, "ground_state": {"method": "r²SCAN", "program": "our DFT code", "energy_above_hull_meV_per_atom": 0, "magnetic_order": "none"}, "run_times": {"this_property": ["Our DFT code, r²SCAN single point with Bader charges (9 atoms, 7×7×7 k-mesh): 25 s on 4 vCPUs (Intel Xeon)."]}}